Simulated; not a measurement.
{"property": "local vibrational modes of a defect", "host": "zinc-blende GaAs", "formula": "GaAs", "defect": "Si on a site of Ga paired with an interstitial H", "symbol": "Si_Ga–H_i", "charge": "0", "space_group_of_the_host": "F-43m", "series": ["Local modes of an interstitial H paired with another defect, in zinc-blende GaAs", "Local modes of Si_Ga–H_i in zinc-blende GaAs, by charge", "Local modes of Si_Ga–H_i(0) across hosts"], "method": "Every value is calculated by DFT, and not measured, in the plane-wave PAW program VASP 6.6.1, and is in the meta-GGA r²SCAN unless it's under another method's name. The cell has 64 sites, on the lattice of r²SCAN in our DFT code, with a shifted 2×2×2 k-mesh, a cutoff of 500 eV and the PAW files As_GW, Ga_d_GW, H_GW and Si. Each run began with a rough one in PBEsol. The form and spin that it starts from were the lowest at this charge in HSE06, in a search of many sites, shapes and spins in our DFT code, on an earlier build, in which this charge is stable for some Fermi levels. That leaves out states whose carrier spreads into the host's bands. Such a search misses a lower form in about 4% of cases. r²SCAN relaxed that start, and moved each light atom (H#2 and Si#1) by ±0.02 Å along three axes. The other force constants began as the perfect supercell's in r²SCAN, with guessed springs for new bonds. Those that a local mode needs were then calculated, by further moves along it, until at least 95% of it lay along calculated moves. That analysis is by our own code. To compare methods, r²SCAN, the screened hybrid HSE06 and the GGAs PBEsol and RPBE were each set to relax the defect in a cell of 64 sites with one k-point, and to move it there along the highest of those modes, up to three (only the highest of a degenerate set), allowing for a small change in their shape. All keep that one lattice. Each method's own would change its values. A stretch's anharmonic levels solve Schrödinger's equation on r²SCAN's curve along that mode alone. That leaves out its coupling to bends, rotation and the neighbours' own motion, which matters most for H between two atoms or in a strong hydrogen bond. There is no dispersion term, spin–orbit coupling, temperature or zero-point expansion of the lattice.", "lab_check": "For modes of H, r²SCAN passed a check against 43 measured lines, mostly stretches, in Si, Ge, III–V and II–VI compounds and oxides. Taking the anharmonic fundamental where one is given, it was 3.3% off on average and 12% at worst, and its changes between defects in one host were 15% off, with the right sign in all 61 that were over 3%. Ten of those stretches have only a harmonic value, which was 5% too high on average. With the same anharmonic shifts, HSE06 was about 4% off (mostly too high), PBEsol 6% (mostly too low) and RPBE 3%. For modes of heavier atoms, r²SCAN passed a check against 45 measured lines in semiconductors, with none in an oxide. It found no mode for one. Its harmonic values of the rest were 2.0% off on average and 9% at worst, and its changes between defects in one host were 8% off, with the right sign in 269 of the 270 that were over 3%. HSE06 was about 2% off, and PBEsol and RPBE 3 to 4% too low. Over both H and heavier atoms, 45 isotope shifts were 4.6% off. Most of the measured lines were read in abstracts, reviews and tables, and no mode in a gap of the host's bands was among them.", "known_error": "No larger cell was tried in this host. In silicon, a cell of this size with this k-mesh mostly gave wavenumbers up to 3% lower than one of 216 sites, and another structure for H beside Pt or Ag. Harder PAW files at 950 eV changed 115 defects' modes by 0.5% on average and 7% at most. Moving every atom changed three defects' by at most 0.2%. A mode near a band's edge can count as local in one cell and not in another, and one can be missed if it's weakly localised, above all in a gap, or if it lies mostly on a displaced neighbour. Under 1,000 cm⁻¹ HSE06's values, which come from its forces, are now and then rough. ", "definitions": "A local mode here lies outside the perfect crystal's phonon bands (over 1% above their top, or in a gap and 2.5% clear of them), and has at least 30% of its kinetic energy on the light atoms and their neighbours. The defect's other atoms may have modes of their own, which are given apart, and only where they were calculated and lie over 2% above the bands. The point group is that of the atoms within about 3 Å of the defect, to 0.05 Å. Modes that it makes degenerate are given as one, at their mean, since the cell's shape and its k-points can split them, and can lower the point group too. Wavenumbers are harmonic unless they're called anharmonic, and are for each element's commonest isotope. Whether a mode shows in infrared absorption or Raman scattering isn't calculated. A light atom's force constants and own wavenumbers are with every other atom held, along its three principal axes, and aren't lines of a spectrum. Its quartiles are those of the wavenumbers among which its kinetic energy along that axis is shared once all atoms move. Inside the host's bands these are rough, since they rest mostly on the perfect crystal's force constants, and are no sharp lines. A small v is a vacancy.", "structure_in_r²SCAN": {"shape": "One Si lies 0.63 Å from a 4-fold site of Ga, with 1 H at 1.52 Å and 4 As at 2.39 to 2.80 Å. One H lies between the sites, with 1 Si at 1.52 Å, 3 Ga at 2.60 Å and 6 As at 2.74 to 3.01 Å. Those two atoms are 1.52 Å apart.", "point_group": "C3v", "atoms_Å": {"Si#1": "0.000 0.000 0.000", "H#2": "0.880 -0.879 0.881", "As#3": "1.076 -1.075 -1.842", "As#4": "1.075 1.842 1.076", "As#5": "-1.842 -1.075 1.076", "As#6": "-1.619 1.619 -1.619"}, "largest_force_left_eV/Å": 0.008}, "electrons_in_r²SCAN": {"net_spin_μB": 0, "least_gap_within_one_spin_at_the_k_point_eV": 1.6, "energies_of_other_net_spins_above_it_unrelaxed_with_64_sites_and_one_k_point_eV": {"2 μB": 1.66}}, "top_of_the_host's_phonon_bands_in_r²SCAN": "285 cm⁻¹, from the force constants of a perfect cell of 216 sites. Those lack the long-range field of the longest longitudinal optical waves, which may lie higher, or in a gap. Without that field a gap among the optical bands can also close, and a mode in it then isn't listed.", "local_modes": [{"r²SCAN_wavenumber_cm⁻¹": 1908, "degeneracy": 1, "lies": "569% above the host's phonon bands", "motion": "It mainly stretches Si#1–H#2.", "shares_of_its_kinetic_energy": {"H#2": 0.97, "Si#1": 0.03}, "moves_for_a_longest_of_1": {"H#2": "0.58 -0.58 0.58"}, "changes_of_bonds_with_those_moves": {"Si#1–H#2": 1.03}, "direction_of_H#2's_move": "0° from a ⟨111⟩ direction", "isotopes_in_r²SCAN": [{"change": "D in place of H at H#2", "wavenumber_cm⁻¹": 1369, "shift_cm⁻¹": -539.6, "ratio_of_H's_to_D's": 1.394}, {"change": "³⁰Si in place of ²⁸Si at Si#1", "wavenumber_cm⁻¹": 1907, "shift_cm⁻¹": -1.8}], "anharmonic_in_r²SCAN": {"fundamental_cm⁻¹": 1824, "change_from_the_harmonic_%": -4.4, "first_overtone_cm⁻¹": 3564, "fundamental_with_D_cm⁻¹": 1325, "ratio_of_H's_to_D's": 1.376, "change_in_Si#1–H#2_in_Å_and_energy_in_eV": ["-0.343 1.416", "-0.171 0.258", "0.000 0.000", "0.171 0.146", "0.343 0.454", "0.514 0.810"], "notes": ["Of the terms that are left out, the neighbours' giving way to its mean pull would by itself lower it by roughly 1%."]}, "by_method_with_64_sites_and_one_k_point_cm⁻¹": {"r²SCAN": 1927, "HSE06": 1900, "PBEsol": 1796, "RPBE": 1850}, "methods'_range_as_%_of_their_mean": 7.0}, {"r²SCAN_wavenumber_cm⁻¹": 893, "degeneracy": 2, "split_in_this_cell_into_cm⁻¹": [893, 892], "lies": "213% above the host's phonon bands", "motion": "H#2 moves across its bond to Si#1: a bend, or wag.", "shares_of_its_kinetic_energy": {"H#2": 0.99}, "isotopes_in_r²SCAN": [{"change": "D in place of H at H#2", "wavenumber_cm⁻¹": 636, "shift_cm⁻¹": -256.8, "ratio_of_H's_to_D's": 1.404}], "by_method_with_64_sites_and_one_k_point_cm⁻¹": {"r²SCAN": 907, "HSE06": 894, "PBEsol": 831, "RPBE": 862}, "methods'_range_as_%_of_their_mean": 8.7}, {"r²SCAN_wavenumber_cm⁻¹": 397, "degeneracy": 2, "split_in_this_cell_into_cm⁻¹": [398, 397], "lies": "39% above the host's phonon bands", "shares_of_its_kinetic_energy": {"Si#1": 0.81, "As#3": 0.06, "As#4": 0.06, "As#5": 0.06}, "isotopes_in_r²SCAN": [{"change": "³⁰Si in place of ²⁸Si at Si#1", "wavenumber_cm⁻¹": 387, "shift_cm⁻¹": -10.9}], "by_method_with_64_sites_and_one_k_point_cm⁻¹": {"r²SCAN": 394, "HSE06": 405, "PBEsol": 384, "RPBE": 394}, "methods'_range_as_%_of_their_mean": 5.4}], "light_atoms_in_r²SCAN": [{"atom": "H#2", "neighbours_Å": {"Si#1": 1.525}, "principal_axes": [{"axis": "-0.58 0.58 -0.58", "force_constant_eV/Å²": 13.1, "own_wavenumber_cm⁻¹": 1882, "quartiles_cm⁻¹": [1910, 1910, 1910]}, {"axis": "0.76 0.12 -0.64", "force_constant_eV/Å²": 2.92, "own_wavenumber_cm⁻¹": 888, "quartiles_cm⁻¹": [890, 890, 890]}, {"axis": "0.30 0.81 0.51", "force_constant_eV/Å²": 2.92, "own_wavenumber_cm⁻¹": 887, "quartiles_cm⁻¹": [890, 890, 890]}], "harmonic_zero_point_energy_saved_by_D_meV": 66}, {"atom": "Si#1", "neighbours_Å": {"H#2": 1.525, "As#3": 2.389, "As#5": 2.389, "As#4": 2.389, "As#6": 2.805}, "principal_axes": [{"axis": "-0.61 0.50 -0.62", "force_constant_eV/Å²": 14.2, "own_wavenumber_cm⁻¹": 371, "quartiles_cm⁻¹": [190, 190, 210]}, {"axis": "0.63 -0.17 -0.76", "force_constant_eV/Å²": 14.1, "own_wavenumber_cm⁻¹": 371, "quartiles_cm⁻¹": [400, 400, 400]}, {"axis": "0.48 0.85 0.20", "force_constant_eV/Å²": 14.1, "own_wavenumber_cm⁻¹": 370, "quartiles_cm⁻¹": [400, 400, 400]}]}], "bonds_by_method_with_64_sites_and_one_k_point_Å": {"Si#1–H#2": {"r²SCAN": 1.519, "HSE06": 1.526, "PBEsol": 1.549, "RPBE": 1.534}}, "host_crystal": {"primitive_cell_Å": ["2.8340 -2.8341 0.0000", "-2.8340 0.0000 -2.8340", "2.8340 2.8341 0.0000"], "supercell_matrices": {"64 sites": [[2, 4, 2], [2, 0, 2], [2, 0, -2]]}}, "run_times": ["r²SCAN relaxation, force constants and local modes, in VASP, in the small cell, on a 2×2×2 k-mesh (65 atoms): 3,926 s on 32 vCPUs (AMD EPYC).", "r²SCAN relaxation and displacements, in VASP, in the small cell (65 atoms): 1,043 s on 16 vCPUs (AMD EPYC).", "HSE06 relaxation and displacements, in VASP, in the small cell (65 atoms): 2,013 s on 32 vCPUs (AMD EPYC).", "PBEsol relaxation and displacements, in VASP, in the small cell (65 atoms): 411 s on 16 vCPUs (AMD EPYC).", "RPBE relaxation and displacements, in VASP, in the small cell (65 atoms): 440 s on 16 vCPUs (Intel Xeon).", "r²SCAN single point at another spin, in VASP, in the small cell (65 atoms): 92 s on 32 vCPUs (Intel Xeon)."]}